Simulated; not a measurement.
{"subject": "Diffusion of O as an interstitial along the Σ5 (310)[001] symmetric tilt boundary of IrAl (CsCl type)", "series": ["Interstitials diffusing along the Σ5 (310)[001] symmetric tilt boundary of IrAl (CsCl type), in which the moving element changes", "Diffusion of O as an interstitial along grain boundaries of IrAl (CsCl type), in which the boundary changes"], "method": "Plane-wave PAW r²SCAN, at a cutoff of 570 eV, with no spin–orbit coupling, zero-point energy, tunnelling or entropy. The periodic cell has 156 sites and one defect, 9.0 Å from its images. Its size is fixed, as are the atoms at its second boundary, 12.8 Å away. The perfect crystal's cell has 128 sites, and meshes that are about as dense. The perfect crystal's lowest form was also relaxed in r²SCAN in a cell of 432 sites. That changes its lowest energy by -0.19 eV in r²SCAN, and the segregation energies count from there. PBEsol and RPBE take r²SCAN's change. The perfect crystal's barriers are still the smaller cell's. A learned potential proposed the defect's forms and the hops between them, some of several atoms at once, within about 4.5 Å of the boundary. An optimiser of ours then relaxed on r²SCAN's forces the forms that might be lowest, and the forms and saddles of the lowest routes, aiming at 0.03 eV/Å, on 4 k-points and with a Gaussian smearing of 0.25 eV. Those runs had no spin. Hops in which atoms pass from site to site in a ring round the cell, or that take an antisite about half its width from the rest of the defect, were left out. Each relaxed hop was traced from end to end, in steps that move no atom by more than about 1 Å, so a short one may have no points but its ends and its top. No frequencies were calculated. Each energy is a single point on 26 k-points, with a search for lower electronic states, extrapolated from a smearing of 0.15 eV. There the program solves a few k-points and interpolates to the rest, and the search's trials take a coarser mesh. The other methods are such single points on r²SCAN's deciding structures, on 26 k-points, scaled to their own volume of IrAl: PBEsol (510 eV, lengths × 0.9984) and RPBE (510 eV, lengths × 1.0128). Lengths, charges and moments are r²SCAN's. A route is a chain of hops that carries O on without end, at least partly along the named direction, and its migration barrier is its highest point over that defect's lowest form. Each migration barrier counts from the lowest state in its own cell, so where the boundary binds the mover it can have a higher one than the crystal and still carry more.", "known_errors": "In random cases without a gap, a second search, twice as hard and on another potential, changed the easiest direction's value by 0.03 eV on average (2% of the mean value), and by over 0.1 eV in 4 of 32, and the other direction's by 0.02 eV on average (1% of the mean value), and by over 0.1 eV in 3 of 32. In tests, mostly of metals' grain boundaries, a new search in a cell of about twice the area changed the easiest direction's value by 0.15 eV on average (8% of the mean value), and by over 0.1 eV in 7 of 12, and the other direction's by 0.13 eV on average (6% of the mean value), and by over 0.1 eV in 3 of 11. One ordered boundary or interface at 0 K isn't a real one, which is more disordered and has many routes. Perfect IrAl is barely stable against vacancies, and in r²SCAN slightly unstable. ", "lab_check": "Too few measurements could be compared to pass or fail our migration barriers in conducting compounds. The mean error of r²SCAN was 1.56 eV for 3 loosely measured activation energies of guests in films of TiN (205% of their size, with all of ours too high). Such measurements disagree widely, and a film may have open gaps between its grains.", "clean_boundary": {"method": "r²SCAN", "crystal": "CsCl type", "sigma": 5, "disorientation_deg": 36.87, "energy_J_m2": 1.369, "excess_volume_A": 0.5, "work_of_separation_J_m2": 3.67, "roomiest_hole_radius_A": 2.25, "roomiest_hole_radius_in_the_bulk_A": 1.67, "repeat_in_coincidence_cells": 1, "found_by": "A search of 1,011 trials on interatomic potentials, ranked by the learned PET-MAD, varied the grains' slide, the boundary's number of atoms and its repeat, at the crystal's composition. r²SCAN relaxed the lowest candidates, and this is the lowest of those that ended soundly, or the simplest that ties with it."}, "in_the_perfect_crystal": [{"defect": "O as an interstitial", "searched": {"PET-MAD": {"starts": 19, "forms": 1, "paths": 17}, "r²SCAN": {"forms": 1, "paths": 2, "further_tops_looked_at": 1}}, "forms": [{"form": "A", "O": {"neighbours_A": {"Al": [1.8, 1.8], "Ir": [2.0, 2.01]}, "next_atom_beyond_those_A": 2.67, "Voronoi_volume_A3": 9.0, "Bader_charge_e": -1.49}, "over_the_lowest_form_eV": {"r²SCAN": 0.0}}], "main_hops": [{"hop": 1, "between_forms": ["A", "A"], "atoms_that_move_A": [["O", 1.12]], "O_at_the_top": {"neighbours_A": {"Al": [1.74, 1.74]}, "next_atom_beyond_those_A": 2.11, "Voronoi_volume_A3": 9.5, "Bader_charge_e": -1.51}, "top_over_its_two_ends_eV": {"r²SCAN": [0.26, 0.26]}, "top_over_the_lowest_form_eV": {"r²SCAN": 0.26}}, {"hop": 2, "between_forms": ["A", "A"], "atoms_that_move_A": [["O", 1.0]], "O_at_the_top": {"neighbours_A": {"Al": [1.8, 2.08, 2.09], "Ir": [1.97, 1.97]}, "next_atom_beyond_those_A": 2.62, "Voronoi_volume_A3": 8.7, "Bader_charge_e": -1.53}, "top_over_its_two_ends_eV": {"r²SCAN": [0.26, 0.26]}, "top_over_the_lowest_form_eV": {"r²SCAN": 0.26}}], "lowest_route_in_any_direction": {"hops_in_a_repeat": 4, "repeat_A": 2.99, "highest_hop": 2, "migration_barrier_eV": {"r²SCAN": 0.26, "PBEsol": 0.29, "RPBE": 0.25}}}], "at_the_boundary": [{"defect": "O as an interstitial", "searched": {"PET-MAD": {"starts": 114, "forms": 37, "paths": 210}, "r²SCAN": {"forms": 8, "paths": 9, "further_tops_looked_at": 7}}, "forms": [{"form": "A", "O": {"height_A": 0.13, "neighbours_A": {"Al": [1.77, 1.79, 1.81]}, "next_atom_beyond_those_A": 2.72, "Voronoi_volume_A3": 11.4, "Bader_charge_e": -1.74}, "over_the_lowest_form_eV": {"r²SCAN": 0.0}}, {"form": "B", "O": {"height_A": 0.0, "neighbours_A": {"Al": [1.95, 1.95, 1.95, 1.95], "Ir": [2.21]}, "next_atom_beyond_those_A": 3.0, "Voronoi_volume_A3": 9.8}, "over_the_lowest_form_eV": {"r²SCAN": 0.16}}, {"form": "C", "O": {"height_A": 1.15, "neighbours_A": {"Al": [1.81, 1.81], "Ir": [2.04, 2.07]}, "next_atom_beyond_those_A": 2.91, "Voronoi_volume_A3": 11.2, "Bader_charge_e": -1.45}, "over_the_lowest_form_eV": {"r²SCAN": 0.86}}, {"form": "D", "O": {"height_A": 0.0, "neighbours_A": {"Al": [1.83, 1.83], "Ir": [2.11, 2.11]}, "next_atom_beyond_those_A": 2.62, "Voronoi_volume_A3": 10.3, "Bader_charge_e": -1.46}, "over_the_lowest_form_eV": {"r²SCAN": 1.46}}, {"form": "E", "O": {"height_A": 0.0, "neighbours_A": {"Al": [1.79], "Ir": [2.17, 2.18, 2.18, 2.18]}, "next_atom_beyond_those_A": 3.07, "Voronoi_volume_A3": 11.0, "Bader_charge_e": -1.24}, "over_the_lowest_form_eV": {"r²SCAN": 2.44}}, {"form": "F", "O": {"height_A": 1.64, "neighbours_A": {"Al": [1.79, 1.84], "Ir": [2.0, 2.0]}, "next_atom_beyond_those_A": 2.88, "Voronoi_volume_A3": 10.5, "Bader_charge_e": -1.45}, "over_the_lowest_form_eV": {"r²SCAN": 3.18}}], "main_hops": [{"hop": 1, "between_forms": ["A", "B"], "atoms_that_move_A": [["O", 2.03]], "O_at_the_top": {"height_A": 0.3, "neighbours_A": {"Al": [1.79, 1.9]}, "next_atom_beyond_those_A": 2.2, "Voronoi_volume_A3": 10.4, "Bader_charge_e": -1.68}, "top_over_its_two_ends_eV": {"r²SCAN": [0.93, 0.77]}, "top_over_the_lowest_form_eV": {"r²SCAN": 0.93}}, {"hop": 2, "between_forms": ["B", "C"], "atoms_that_move_A": [["O", 3.03]], "O_at_the_top": {"height_A": 1.38, "neighbours_A": {"Al": [1.81, 1.95], "Ir": [2.07, 2.09]}, "next_atom_beyond_those_A": 2.37, "Voronoi_volume_A3": 9.8, "Bader_charge_e": -1.52}, "top_over_its_two_ends_eV": {"r²SCAN": [1.88, 1.18]}, "top_over_the_lowest_form_eV": {"r²SCAN": 2.04}}, {"hop": 3, "between_forms": ["E", "D"], "atoms_that_move_A": [["O", 1.78]], "O_at_the_top": {"height_A": 0.0, "neighbours_A": {"Al": [1.73], "Ir": [1.97, 1.97]}, "next_atom_beyond_those_A": 2.63, "Voronoi_volume_A3": 11.0, "Bader_charge_e": -1.26}, "top_over_its_two_ends_eV": {"r²SCAN": [0.52, 1.5]}, "top_over_the_lowest_form_eV": {"r²SCAN": 2.96}}, {"hop": 4, "between_forms": ["F", "C"], "atoms_that_move_A": [["O", 2.17]], "O_at_the_top": {"height_A": 1.34, "neighbours_A": {"Al": [1.73, 2.08], "Ir": [1.97, 1.97]}, "next_atom_beyond_those_A": 2.89, "Voronoi_volume_A3": 11.0, "Bader_charge_e": -1.4}, "top_over_its_two_ends_eV": {"r²SCAN": [0.09, 2.41]}, "top_over_the_lowest_form_eV": {"r²SCAN": 3.27}}, {"hop": 5, "between_forms": ["F", "E"], "atoms_that_move_A": [["O", 1.86]], "O_at_the_top": {"height_A": 1.46, "neighbours_A": {"Al": [1.8, 2.13, 2.14], "Ir": [1.98, 1.98]}, "next_atom_beyond_those_A": 3.03, "Voronoi_volume_A3": 9.8, "Bader_charge_e": -1.47}, "top_over_its_two_ends_eV": {"r²SCAN": [0.51, 1.24]}, "top_over_the_lowest_form_eV": {"r²SCAN": 3.69}}], "lowest_route_along_[001]": {"hops_in_a_repeat": 2, "repeat_A": {"[001]": 2.99, "[1-30]": 0.0}, "highest_hop": 1, "migration_barrier_eV": {"r²SCAN": 0.93, "PBEsol": 0.73, "RPBE": 0.8}}, "lowest_route_along_[1-30]": {"hops_in_a_repeat": 7, "repeat_A": {"[001]": 5.99, "[1-30]": 9.47}, "highest_hop": 5, "migration_barrier_eV": {"r²SCAN": 3.69, "PBEsol": 3.32, "RPBE": 3.32}}}], "result": {"in the perfect crystal": {"migration_barrier_eV": {"r²SCAN": 0.26, "PBEsol": 0.29, "RPBE": 0.25}}, "along [001]": {"migration_barrier_eV": {"r²SCAN": 0.93, "PBEsol": 0.73, "RPBE": 0.8}}, "along [1-30]": {"migration_barrier_eV": {"r²SCAN": 3.69, "PBEsol": 3.32, "RPBE": 3.32}}, "segregation_energy_eV_negative_if_bound": {"r²SCAN": -3.03, "PBEsol": -2.73, "RPBE": -2.66}, "easiest_top_over_the_lowest_state_in_the_perfect_crystal_eV": {"r²SCAN": -2.1, "PBEsol": -2.0, "RPBE": -1.86}, "easiest_direction_less_the_perfect_crystal_eV": {"r²SCAN": 0.67, "PBEsol": 0.44, "RPBE": 0.56}, "agreement": "The methods agree on the sign. In r²SCAN, PBEsol and RPBE the migration barrier is higher along the boundary. They span 0.23 eV, or 34% of the largest.", "with_the_segregation_energy_counted": {"about": "That difference plus the segregation energy is the change in the activation energy of the flux that this defect carries, while it's dilute and in equilibrium with the perfect crystal. A strongly bound one soon fills its sites, and then gains less. Another defect may carry more.", "easiest_direction_less_the_perfect_crystal_eV": {"r²SCAN": -2.36, "PBEsol": -2.29, "RPBE": -2.1}, "agreement": "The methods agree on the sign. In r²SCAN, PBEsol and RPBE that flux has a lower activation energy along the boundary. They span 0.26 eV, or 11% of the largest."}, "log10_rates": {"about": "The common logarithm of (kT/h) exp(−E/kT), per second, with that migration barrier as E. The prefactor is assumed, and entropies and correlation are left out, so it may be off by a few powers of ten. It's for a defect that is already there.", "at_100_C": {"easiest direction": {"r²SCAN": 0.3, "PBEsol": 3.0, "RPBE": 2.1, "spread": 2.7}, "perfect crystal": {"r²SCAN": 9.4, "PBEsol": 9.0, "RPBE": 9.5, "spread": 0.5}}, "at_400_C": {"easiest direction": {"r²SCAN": 6.2, "PBEsol": 7.7, "RPBE": 7.2, "spread": 1.5}, "perfect crystal": {"r²SCAN": 11.2, "PBEsol": 11.0, "RPBE": 11.3, "spread": 0.3}}}}, "structures": {"of": "O as an interstitial, at the boundary, relaxed in r²SCAN", "cell_A": [[8.9808, 0.0, 0.0], [0.0, 9.4666, 0.0], [0.0, 0.0, 25.6128]], "boundary_at_z_A": 12.81, "symbols": "Al Ir Ir Al Al Al Al Ir Al Ir Ir Al Al Al Al Ir Al Ir Ir Al Al Al Al Ir Ir Ir Al Al Ir Al Ir Ir Al Al Ir Ir Al Ir Al Al Ir Ir Al Al Ir Al Ir Ir Al Al Ir Ir Al Al Ir Al Ir Ir Al Al Ir Ir Al Ir Al Al Ir Ir Ir Ir Al Al Ir Al Ir Ir Al Al Ir Ir Al Ir Al Al Ir Ir Al Al Ir Al Ir Ir Al Al Ir Ir Al Al Ir Al Ir Ir Al Al Ir Ir Al Ir Al Al Ir Ir Ir Ir Al Al Ir Al Ir Ir Al Al Ir Ir Al Ir Al Al Ir Ir Al Al Ir Al Ir Ir Al Al Ir Ir Al Al Ir Al Ir Ir Al Al Ir Ir Al Ir Al Al Ir Ir O", "lowest_form_A": [[1.5, 4.19, 0.0], [0.0, 9.08, 0.0], [0.0, 6.04, 1.29], [1.5, 1.36, 1.3], [1.5, 7.98, 1.96], [1.5, 7.98, 23.66], [1.5, 1.36, 24.31], [0.0, 6.04, 24.32], [4.49, 4.19, 0.0], [2.99, 9.08, 0.0], [2.99, 6.04, 1.29], [4.49, 1.36, 1.3], [4.49, 7.98, 1.96], [4.49, 7.98, 23.66], [4.49, 1.36, 24.31], [2.99, 6.04, 24.32], [7.48, 4.19, 0.0], [5.99, 9.08, 0.0], [5.99, 6.04, 1.29], [7.48, 1.36, 1.3], [7.48, 7.98, 1.96], [7.48, 7.98, 23.66], [7.48, 1.36, 24.31], [5.99, 6.04, 24.32], [0.0, 3.26, 2.09], [0.0, 0.4, 3.08], [1.5, 5.18, 3.08], [1.5, 2.37, 3.99], [0.0, 7.1, 4.04], [1.5, 8.96, 4.98], [0.0, 4.25, 4.98], [0.0, 1.42, 5.9], [1.5, 6.17, 5.91], [1.5, 3.32, 6.88], [0.0, 8.07, 6.9], [0.0, 5.23, 7.78], [1.5, 0.52, 7.82], [0.0, 2.4, 8.76], [1.5, 7.12, 8.81], [1.5, 4.33, 9.72], [-0.0, 9.09, 9.72], [-0.1, 6.2, 10.58], [1.5, 1.54, 10.86], [1.5, 8.21, 11.49], [-0.01, 3.48, 11.52], [1.5, 5.13, 12.9], [-0.01, 0.48, 12.81], [-0.02, 3.42, 14.11], [1.5, 8.06, 14.08], [1.5, 1.48, 14.76], [-0.08, 6.16, 15.01], [0.01, 9.05, 15.88], [1.5, 4.29, 15.9], [1.5, 7.08, 16.8], [0.0, 2.36, 16.86], [1.5, 0.49, 17.79], [0.0, 5.2, 17.84], [0.0, 8.05, 18.72], [1.5, 3.29, 18.73], [1.5, 6.15, 19.71], [0.0, 1.4, 19.72], [0.0, 4.23, 20.63], [1.5, 8.95, 20.63], [0.0, 7.08, 21.57], [1.5, 2.35, 21.62], [1.5, 5.17, 22.53], [0.0, 0.39, 22.53], [0.0, 3.26, 23.52], [2.99, 3.26, 2.09], [2.99, 0.4, 3.08], [4.49, 5.18, 3.08], [4.49, 2.37, 3.99], [2.99, 7.1, 4.04], [4.49, 8.97, 4.98], [2.99, 4.25, 4.98], [2.99, 1.42, 5.9], [4.49, 6.17, 5.9], [4.49, 3.32, 6.88], [2.99, 8.07, 6.9], [2.99, 5.23, 7.78], [4.49, 0.53, 7.82], [2.99, 2.4, 8.76], [4.51, 7.12, 8.78], [4.51, 4.3, 9.7], [3.0, 9.09, 9.72], [3.09, 6.2, 10.58], [4.49, 1.51, 10.85], [4.5, 8.13, 11.51], [3.01, 3.48, 11.51], [4.53, 5.3, 12.82], [3.02, 0.48, 12.81], [3.01, 3.42, 14.11], [4.5, 8.09, 14.1], [4.5, 1.47, 14.78], [3.08, 6.16, 15.01], [2.99, 9.05, 15.88], [4.51, 4.26, 15.92], [4.51, 7.1, 16.83], [2.99, 2.36, 16.86], [4.49, 0.49, 17.79], [2.99, 5.2, 17.84], [2.99, 8.05, 18.72], [4.49, 3.29, 18.74], [4.49, 6.15, 19.71], [2.99, 1.4, 19.72], [2.99, 4.23, 20.64], [4.49, 8.95, 20.63], [2.99, 7.08, 21.57], [4.49, 2.35, 21.62], [4.49, 5.17, 22.53], [2.99, 0.39, 22.53], [2.99, 3.26, 23.52], [5.99, 3.26, 2.09], [5.99, 0.4, 3.08], [7.48, 5.18, 3.08], [7.48, 2.37, 3.99], [5.99, 7.1, 4.04], [7.49, 8.97, 4.98], [5.99, 4.25, 4.98], [5.99, 1.42, 5.9], [7.48, 6.17, 5.9], [7.49, 3.32, 6.88], [5.99, 8.08, 6.89], [5.99, 5.23, 7.78], [7.49, 0.53, 7.82], [5.99, 2.39, 8.75], [7.46, 7.12, 8.78], [7.46, 4.3, 9.7], [5.99, 9.1, 9.71], [5.99, 6.22, 10.71], [7.49, 1.51, 10.85], [7.48, 8.13, 11.51], [5.99, 3.43, 11.52], [7.45, 5.31, 12.82], [5.99, 0.41, 12.82], [5.99, 3.41, 14.1], [7.49, 8.09, 14.1], [7.48, 1.47, 14.78], [5.99, 6.19, 14.93], [5.99, 9.06, 15.89], [7.47, 4.27, 15.92], [7.47, 7.1, 16.83], [5.99, 2.36, 16.87], [7.49, 0.49, 17.79], [5.99, 5.21, 17.83], [5.99, 8.05, 18.72], [7.49, 3.29, 18.74], [7.49, 6.15, 19.71], [5.99, 1.4, 19.72], [5.99, 4.23, 20.63], [7.49, 8.95, 20.63], [5.99, 7.09, 21.57], [7.48, 2.35, 21.62], [7.48, 5.17, 22.53], [5.99, 0.39, 22.53], [5.99, 3.26, 23.52], [1.51, 6.9, 12.68]], "top_of_the_easiest_route_A": [[1.5, 4.19, 0.0], [0.0, 9.08, 0.0], [0.0, 6.04, 1.29], [1.5, 1.36, 1.3], [1.5, 7.98, 1.96], [1.5, 7.98, 23.66], [1.5, 1.36, 24.31], [0.0, 6.04, 24.32], [4.49, 4.19, 0.0], [2.99, 9.08, 0.0], [2.99, 6.04, 1.29], [4.49, 1.36, 1.3], [4.49, 7.98, 1.96], [4.49, 7.98, 23.66], [4.49, 1.36, 24.31], [2.99, 6.04, 24.32], [7.48, 4.19, 0.0], [5.99, 9.08, 0.0], [5.99, 6.04, 1.29], [7.48, 1.36, 1.3], [7.48, 7.98, 1.96], [7.48, 7.98, 23.66], [7.48, 1.36, 24.31], [5.99, 6.04, 24.32], [0.01, 3.27, 2.1], [0.01, 0.4, 3.08], [1.51, 5.18, 3.08], [1.52, 2.37, 3.99], [0.02, 7.1, 4.04], [1.53, 8.96, 4.97], [0.03, 4.26, 5.0], [0.04, 1.42, 5.89], [1.53, 6.17, 5.91], [1.54, 3.32, 6.89], [0.04, 8.07, 6.87], [0.05, 5.24, 7.81], [1.55, 0.53, 7.8], [0.05, 2.39, 8.74], [1.58, 7.14, 8.77], [1.57, 4.28, 9.72], [0.07, 9.07, 9.67], [0.11, 6.19, 10.58], [1.52, 1.51, 10.83], [1.68, 8.24, 11.44], [0.05, 3.45, 11.52], [1.53, 5.21, 12.84], [-0.01, 0.81, 12.85], [-0.04, 3.42, 14.13], [1.39, 8.1, 14.03], [1.47, 1.49, 14.82], [-0.12, 6.15, 14.99], [-0.05, 9.04, 15.89], [1.45, 4.28, 15.9], [1.44, 7.09, 16.8], [-0.04, 2.36, 16.88], [1.45, 0.49, 17.8], [-0.04, 5.21, 17.84], [-0.04, 8.05, 18.73], [1.46, 3.3, 18.74], [1.46, 6.15, 19.71], [-0.03, 1.4, 19.72], [-0.03, 4.24, 20.64], [1.47, 8.95, 20.63], [-0.02, 7.09, 21.57], [1.48, 2.36, 21.62], [1.48, 5.18, 22.53], [-0.01, 0.39, 22.54], [-0.01, 3.26, 23.53], [3.0, 3.26, 2.09], [3.01, 0.4, 3.08], [4.5, 5.18, 3.08], [4.51, 2.37, 3.99], [3.02, 7.1, 4.04], [4.52, 8.97, 4.97], [3.02, 4.25, 4.99], [3.03, 1.42, 5.89], [4.53, 6.17, 5.91], [4.53, 3.32, 6.88], [3.05, 8.07, 6.88], [3.05, 5.23, 7.8], [4.56, 0.53, 7.8], [3.05, 2.39, 8.75], [4.57, 7.11, 8.81], [4.56, 4.31, 9.72], [3.08, 9.1, 9.67], [3.08, 6.21, 10.69], [4.54, 1.49, 10.85], [4.56, 8.14, 11.51], [3.05, 3.42, 11.52], [4.47, 5.3, 12.81], [2.99, 0.49, 12.83], [2.97, 3.4, 14.11], [4.41, 8.11, 14.1], [4.46, 1.47, 14.8], [2.9, 6.2, 14.89], [2.93, 9.05, 15.89], [4.43, 4.28, 15.91], [4.43, 7.09, 16.81], [2.95, 2.37, 16.87], [4.44, 0.5, 17.8], [2.95, 5.21, 17.82], [2.95, 8.05, 18.72], [4.45, 3.3, 18.74], [4.46, 6.15, 19.71], [2.96, 1.4, 19.72], [2.97, 4.24, 20.63], [4.46, 8.95, 20.63], [2.97, 7.08, 21.57], [4.47, 2.36, 21.62], [4.48, 5.18, 22.53], [2.98, 0.39, 22.54], [2.98, 3.26, 23.52], [6.0, 3.26, 2.09], [6.0, 0.4, 3.08], [7.5, 5.18, 3.08], [7.51, 2.37, 3.99], [6.01, 7.1, 4.04], [7.51, 8.96, 4.97], [6.02, 4.25, 4.99], [6.03, 1.42, 5.89], [7.52, 6.17, 5.91], [7.53, 3.32, 6.89], [6.03, 8.07, 6.89], [6.03, 5.24, 7.81], [7.53, 0.52, 7.81], [6.04, 2.39, 8.75], [7.53, 7.13, 8.8], [7.54, 4.31, 9.73], [6.06, 9.09, 9.72], [6.11, 6.24, 10.75], [7.54, 1.5, 10.82], [7.64, 8.18, 11.53], [6.03, 3.42, 11.52], [7.43, 5.2, 12.86], [6.02, 0.4, 12.83], [5.93, 3.4, 14.11], [7.38, 8.1, 14.14], [7.45, 1.49, 14.82], [5.89, 6.19, 14.92], [5.92, 9.06, 15.91], [7.42, 4.27, 15.92], [7.43, 7.1, 16.83], [5.94, 2.37, 16.87], [7.45, 0.5, 17.8], [5.94, 5.21, 17.82], [5.94, 8.05, 18.72], [7.45, 3.3, 18.74], [7.45, 6.15, 19.71], [5.96, 1.4, 19.72], [5.96, 4.24, 20.63], [7.46, 8.95, 20.63], [5.97, 7.09, 21.57], [7.46, 2.36, 21.62], [7.47, 5.18, 22.53], [5.98, 0.39, 22.53], [5.98, 3.26, 23.52], [0.48, 7.42, 12.51]]}, "run_times": ["search for forms and paths on the learned potential PET-MAD (157 atoms): 3,359 s on 16 vCPUs (AMD EPYC).", "r²SCAN relaxations of forms, paths and saddles in the DFT code, 26 runs (129 to 157 atoms): 155 to 4,067 s each on 8 vCPUs (AMD EPYC, Intel Xeon).", "search for forms and paths on the learned potential PET-MAD, 11 runs (129 to 157 atoms): 3 to 1,258 s each on 8 vCPUs (AMD EPYC, Intel Xeon).", "r²SCAN single point, with a search for lower electronic states, in the DFT code, 14 runs (129 to 433 atoms): 40 to 115 s each on one H100.", "PBEsol stresses of the perfect crystal, for its lattice, in the DFT code (2 atoms): 8 s on 16 vCPUs (AMD EPYC).", "PBEsol single point, with a search for lower electronic states, in the DFT code, 3 runs (157 atoms): 25 to 28 s each on one H100.", "RPBE stresses of the perfect crystal, for its lattice, in the DFT code (2 atoms): 8 s on 16 vCPUs (AMD EPYC).", "RPBE single point, with a search for lower electronic states, in the DFT code, 3 runs (157 atoms): 23 to 28 s each on one H100.", "r²SCAN single point, with a search for lower electronic states, in the DFT code, 5 runs (128 to 156 atoms): 238 to 903 s each on 16 vCPUs (AMD EPYC, AMD EPYC 9755, AMD EPYC 9R45).", "PBEsol single point, with a search for lower electronic states, in the DFT code, 5 runs (128 to 156 atoms): 93 to 556 s each on 16 vCPUs (AMD EPYC, Intel Xeon).", "RPBE single point, with a search for lower electronic states, in the DFT code, 5 runs (128 to 156 atoms): 81 to 422 s each on 16 vCPUs (AMD EPYC).", "r²SCAN relaxation (129 atoms): 156 s on 8 vCPUs (AMD EPYC).", "r²SCAN relaxation (433 atoms): 26 s on one H100."]}